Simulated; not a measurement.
{"formula": "Hf2Mn7", "space_group": "C2/m", "property": "magnetic ground state among collinear orders", "method": {"name": "r²SCAN", "program": "dft", "known_error": "On metals of V to Ni other than oxides and halides in our tests, it told rightly whether a magnet has a net moment or is an antiferromagnet in 82 of 96, made strong magnets' net moments 14% too large on average, and gave moments to 13 of 22 that have no magnetic order. Its competing phases and elements may have used any of our builds. Put on one zero, their energies agreed within 0.13 meV per atom in nine of ten, but about one magnetic run in fifty ended in another state."}, "notes": ["The moments are spins alone, and a site's is that within a sphere whose radius is about 0.4 of its atom's shortest bond.", "A label such as Mn1 counts that element's sites, in the structure's order.", "The values with spin–orbit coupling rest on a further run, with no atom moved and the spins started along c. All the others leave it out.", "Moments that are too large can reverse the polarisation's sign, as they do in iron.", "In our tests r²SCAN made most magnetic metals' net moments too large, a few by over half. A weak moment can be several times too large, and even a large one may not be real.", "r²SCAN's large moments on Mn made several metals' volumes over 5% too large in our tests."], "caution": "Some of these results are doubtful; see the notes after them.", "values": {"magnetic_order": "ferrimagnetic", "kind_of_order_is_decided_in_this_method": false, "net_moment_μB_per_formula_unit": 1.9, "magnetisation_T": 0.16, "site_moments_μB": {"Hf": [-0.04, -0.28], "Mn1": -2.82, "Mn2": 2.7, "Mn3": [3.31, -3.36]}, "spin_polarisation_at_fermi_level_percent": -20, "with_spin_orbit": {"sizes_of_spin_moments_μB": {"Hf": {"from": 0.04, "to": 0.28}, "Mn": {"from": 2.69, "to": 3.36}}, "net_spin_moment_μB_per_formula_unit": 1.87}, "without_it_on_the_same_k_points": {"sizes_of_spin_moments_μB": {"Hf": {"from": 0.04, "to": 0.28}, "Mn": {"from": 2.69, "to": 3.36}}, "net_spin_moment_μB_per_formula_unit": 1.86}, "list_of_orders": [{"order": "the ground state's order (spins opposed in all of the Mn1–Mn2 pairs at 2.47 Å, all of the Mn3–Mn3 pairs at 2.51 Å and half of the Mn1–Mn3 pairs at 2.61 Å)", "energy_meV_per_magnetic_atom": -196}, {"order": "spins opposed in all of the Mn1–Mn2 pairs at 2.47 Å, all of the Mn3–Mn3 pairs at 2.51 Å and none of the Mn1–Mn3 pairs at 2.61 Å", "energy_meV_per_magnetic_atom": -191}, {"order": "spins opposed in all of the Mn1–Mn2 pairs at 2.47 Å, all of the Mn3–Mn3 pairs at 2.51 Å and all of the Mn1–Mn3 pairs at 2.61 Å", "energy_meV_per_magnetic_atom": -188}, {"order": "parallel spins on Mn1, Mn2 and Mn3 with Hf opposed", "energy_meV_per_magnetic_atom": 0}]}, "structure": {"cell": {"a": 5.08, "b": 8.474, "c": 6.505, "beta": 103.86}, "sites": [["Hf", "4i", 0.425, 0, 0.7485], ["Mn", "2a", 0, 0, 0], ["Mn", "4e", 0.25, 0.25, 0], ["Mn", "8j", 0.1155, 0.1631, 0.35]], "relaxed_in": "r²SCAN", "starting_structure": "a guess, made by putting other elements into another crystal's structure, and relaxing or resizing it with learned potentials"}, "ground_state": {"method": "r²SCAN", "program": "dft", "energy_above_hull_meV_per_atom": 58}, "notes_on_the_results": {"notes": ["By their coarse meshes of k-points, the list's energies can be several meV off.", "The polarisation is averaged over about 0.1 eV, and is negative since it favours the minority spin.", "Another structure of this formula, one built by analogy with a form of Hf₂Co₇, in space group Fmm2, lies 48 meV per atom below the crystal.", "The magnetic order is undecided, since the lowest states are too close to rank with confidence. One of them has opposed spins and no net moment, and the values are for another. Spins are opposed in all of the Mn1–Mn2 pairs at 2.47 Å and in all of the Mn3–Mn3 pairs at 2.51 Å.", "This is the lowest state found from 43 collinear starts. The list's distances and energies, per Mn, are from rougher runs with fewer k-points, on one structure close to the final one. With the two compared states relaxed and with the full k-points, this state lies 29 meV per Mn below the state that parallel spins led to. Some spins of a parallel start turned over by themselves, so there is no relaxed parallel state to compare with. The list leaves out further states, from −181 up.", "In its magnetic order, a distortion shifts atoms by up to 0.06 Å, which is averaged out in the structure that is given."]}}